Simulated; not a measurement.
{"property": "how strain changes a point defect's energies", "host": "4H-SiC", "formula": "SiC", "defect": "As on a site of Si paired with P on a site of Si", "symbol": "As_Si–P_Si", "method": "Plane-wave PAW DFT, in a supercell of 160 sites with one k-point away from Γ, Gaussian smearing of 0.01 eV and no symmetry, at 0 K and without vibrations, dispersion or spin–orbit coupling. Each charge starts from its own lowest site, structure and spin, which a search of many sites, rebonded shapes and random moves had found in r²SCAN and HSE06, without strain and with an older build. HSE06 relaxed the atoms to 0.005 eV/Å without strain, and to 0.01 at each strain of the series. DD-r²SCAN and r²SCAN each moved the atoms again, without strain. Each method has its own lattice and elastic constants, and its cutoff's middle is 390 eV in HSE06, 450 eV in DD-r²SCAN and 450 eV in r²SCAN. DD-r²SCAN is a dielectric-dependent global hybrid on r²SCAN, whose 15.1% of exact exchange is the inverse of r²SCAN's optical permittivity. G₀W₀ gives only the slope of the host's gap, on r²SCAN's orbitals and lattice and among 6×6×2 k-points. Each relaxed cell was searched for lower electronic states. A strained one starts from the unstrained structure and magnetic order, so another form may come lower under strain. Dipoles come from the stress less the perfect supercell's, averaged over the defect's own symmetry. Charged formation energies have Kumagai and Oba's correction, with r²SCAN's static permittivity and its slope in the strain. Their dipoles take the band edge's own slope, in place of the program's estimated offset.", "known_error": "Against measurements, and as a share of their mean size, HSE06 missed the volumes of 12 dopants in Si, Ge, GaAs and diamond by 20% on average, the pressure shifts of 16 levels in Si, Ge, GaAs and InP by 19%, and the traceless dipoles of 6 defects in Si and diamond by 26%, with every clear sign right. Most of those levels' shifts are largely the band's own. No other host was checked, and so no oxide or nitride.", "definitions": "Strain and stress are positive in tension. The conventional cell's a lies along x and its b in the plane of x and y, and tensors are listed as xx, yy, zz, yz, xz and xy. The elastic dipole is minus the formation energy's slope in the strain, with the atoms' chemical potentials fixed. The relaxation volume is that energy's slope in the pressure, where 1 Å³ is 6.24 meV/GPa. It's the crystal's change of volume at a fixed number of sites. An atom's listed neighbours are only its nearest, and may leave out bonds that are over about a tenth longer. A charged defect's values depend on where its electrons go, and have the Fermi level tied to the valence band's top unless they name the conduction band. Where a strain splits either edge, dipoles and slopes take its mean, while the series takes the highest valence state and the lowest conduction one. Under biaxial strain the crystal is a film on the named plane with a free face, and under uniaxial stress a bar along the named direction with free sides, both by linear elasticity. Slopes are for the printed orientation under each equivalent plane or direction. The series takes at each sign the one that lowers the energy most, as if the defect could turn. Each charge is oriented and turned by itself, so the difference of two charges' printed slopes needn't be a level's. The values hold only for the printed form and its copies under the host's symmetry. Any form on an unlike site or along an unlike bond (basal instead of along c, or the reverse) wasn't strained, though it can lie close in energy and have slopes of the other sign.", "notes": ["At the charge +2: In the search this pair lay above its separated parts at every Fermi level, so it isn't bound, and would last only while they can't move."], "host_crystal": {"space_group": "P6_3mc", "a_b_c_Å": {"HSE06": [3.073, 3.073, 10.056], "DD-r²SCAN": [3.069, 3.069, 10.048], "r²SCAN": [3.078, 3.078, 10.077]}, "volume_per_atom_Å3": {"HSE06": 10.28, "DD-r²SCAN": 10.25, "r²SCAN": 10.33}, "bulk_modulus_GPa": {"HSE06": 233, "DD-r²SCAN": 235, "r²SCAN": 227}, "elastic_constants_in_HSE06_GPa": {"C11": 528, "C12": 115, "C13": 58, "C33": 577, "C44": 171, "C66": 207}, "band_gap_eV": {"HSE06": 3.15, "DD-r²SCAN": 3.51, "r²SCAN": 2.61}, "gap_under_pressure_meV_per_GPa": {"HSE06": 2.4, "DD-r²SCAN": 3.0, "r²SCAN": 2.2, "G₀W₀": 4.4}, "dipole_to_add_per_unit_charge_for_the_conduction_band_in_HSE06_eV": [-2.6, -2.6, 6.7, 0.0, 0.0, 0.0]}, "states": [{"charge": 2, "net_spin_μB": 0, "structure_in_HSE06": {"point_group_within_0.1_Å": "1", "in_words": "One As has 4 C at 1.91 to 1.95 Å, and lies on a site of Si, which in the perfect crystal has 4 neighbours at a mean 1.88 Å. One P has 4 C at 1.80 to 1.83 Å, and lies on a site of Si, which in the perfect crystal has 4 neighbours at a mean 1.88 Å.", "nearest_atoms_Å": ["As 1.55 0.00 0.00", "P -1.55 0.00 0.00", "C -3.00 -0.87 -0.61", "C -1.53 -0.01 1.81", "C -1.53 1.70 -0.61", "C -0.07 -0.89 -0.62", "C 1.55 -0.01 1.91", "C 1.55 1.79 -0.64", "C 3.10 -0.91 -0.65"]}, "Bader_charges_and_volumes_in_HSE06": "As +1.49 e and 10.7 Å³; P +2.59 e and 6.2 Å³; the perfect host's C -2.86 e and 16.3 Å³; the perfect host's Si +2.86 e and 4.3 Å³", "elastic_dipole_eV": {"HSE06": [1.8, 2.1, -6.3, 0.1, 0.0, 0.0], "DD-r²SCAN": [1.9, 2.2, -6.2, 0.1, 0.0, 0.0], "r²SCAN": [2.6, 2.9, -5.7, 0.1, 0.0, 0.0]}, "relaxation_volume_Å3": {"HSE06": -0.6, "DD-r²SCAN": -0.5, "r²SCAN": -0.1}, "relaxation_volume_with_the_Fermi_level_at_the_conduction_band_Å3": {"HSE06": 0.2, "DD-r²SCAN": 0.5, "r²SCAN": 0.6}, "slopes_of_the_formation_energy": {"meV_per_%_of_biaxial_strain": {"(0 0 1)": {"HSE06": -52, "DD-r²SCAN": -52, "r²SCAN": -64}}, "meV_per_%_of_strain_under_uniaxial_stress": {"[1 0 0]": {"HSE06": -18, "DD-r²SCAN": -19, "r²SCAN": -24}, "[1 1 0], [0 1 0]": {"HSE06": -21, "DD-r²SCAN": -22, "r²SCAN": -27}}}}, {"charge": 0, "net_spin_μB": 0, "structure_in_HSE06": {"point_group_within_0.1_Å": "m", "in_words": "One As has 3 C at 1.95 to 1.97 Å, and lies on a site of Si, which in the perfect crystal has 4 neighbours at a mean 1.88 Å. One P has 4 C at 1.67 to 1.92 Å, and lies 0.16 Å from a site of Si, which in the perfect crystal has 4 neighbours at a mean 1.89 Å. The host's other largest moves are C by 0.61 Å.", "nearest_atoms_Å": ["As 0.84 -0.48 1.31", "P -0.84 0.48 -1.31", "C -1.17 0.67 0.32", "C -0.71 2.17 -1.95", "C -2.23 -0.47 -1.95", "C 0.75 -0.44 -1.87", "C 0.90 -0.52 3.26", "C 2.45 0.41 0.61", "C 0.86 -2.32 0.61"]}, "Bader_charges_and_volumes_in_HSE06": "As +0.96 e and 13.5 Å³; P +2.57 e and 6.4 Å³", "elastic_dipole_eV": {"HSE06": [11.1, 5.6, 6.6, -2.5, 4.3, -4.8], "DD-r²SCAN": [11.9, 6.0, 6.9, -2.6, 4.5, -5.1], "r²SCAN": [11.9, 6.1, 6.5, -2.4, 4.1, -5.0]}, "relaxation_volume_Å3": {"HSE06": 5.4, "DD-r²SCAN": 5.6, "r²SCAN": 5.8}, "slopes_of_the_formation_energy": {"meV_per_%_of_biaxial_strain": {"(0 0 1)": {"HSE06": -154, "DD-r²SCAN": -167, "r²SCAN": -169}}, "meV_per_%_of_strain_under_uniaxial_stress": {"[1 0 0], [0 1 0]": {"HSE06": -94, "DD-r²SCAN": -102, "r²SCAN": -103}, "[1 1 0]": {"HSE06": 5, "DD-r²SCAN": 4, "r²SCAN": 2}}}}], "levels": [{"transition": "(+2/0)", "notes": ["These charges' lowest forms are different centres, on unlike sites, along unlike axes or with their parts exchanged. So this level and its shifts hold only if the defect can move from one to the other."], "above_the_valence_band_eV": {"HSE06": 2.83, "DD-r²SCAN": 2.98, "r²SCAN": 2.34}, "growth_of_its_distance_from_the_valence_band_meV_per_GPa": {"HSE06": 18, "DD-r²SCAN": 19, "r²SCAN": 18}, "growth_of_its_distance_from_the_conduction_band_meV_per_GPa": {"HSE06": -16, "DD-r²SCAN": -16, "r²SCAN": -16}}], "agreement_of_the_methods": "Each of the defect's volumes and slopes has 3 methods. Of the 8 that aren't close to zero, they agree on every sign, and their range is a median 9% of the largest size. They agree on the order of the charges' volumes.", "series_in_HSE06": {"hydrostatic_pressure": {"volume_change_%": [-1.5, 0.0, 1.5], "pressure_GPa": [3.6, 0.0, -3.38], "band_gap_eV": [3.154, 3.146, 3.137], "charge_+2": {"change_in_formation_energy_meV": [-11, 0, 11], "the_same_at_the_conduction_band_meV": [5, 0, -6], "mean_distance_from_As_to_its_4_nearest_C_Å": [1.909, 1.918, 1.928], "mean_distance_from_P_to_its_4_nearest_C_Å": [1.804, 1.813, 1.822]}, "charge_0": {"change_in_formation_energy_meV": [116, 0, -117], "mean_distance_from_As_to_its_3_nearest_C_Å": [1.951, 1.961, 1.972], "mean_distance_from_P_to_its_3_nearest_C_Å": [1.754, 1.761, 1.768]}, "(+2/0)_between_different_centres_above_the_valence_band_eV": [2.89, 2.826, 2.762]}, "biaxial_strain_on_(0 0 1)": {"strain_%": [-2.0, -1.0, 0.0, 1.0, 2.0], "stress_GPa": [-13.71, -6.58, 0.0, 6.06, 11.62], "volume_change_per_unit_strain": 1.8, "band_gap_eV": [2.986, 3.073, 3.146, 3.145, 3.042], "rise_of_the_valence_top_beyond_its_mean_slope_meV": [14, 3, 0, 62, 158], "charge_+2": {"change_in_formation_energy_meV": [135, 60, 0, 72, 211], "the_same_at_the_conduction_band_meV": [-185, -86, 0, 70, 3], "mean_distance_from_As_to_its_4_nearest_C_Å": [1.895, 1.907, 1.918, 1.93, 1.942], "mean_distance_from_P_to_its_4_nearest_C_Å": [1.792, 1.802, 1.813, 1.823, 1.834]}, "charge_0": {"change_in_formation_energy_meV": [225, 134, 0, -171, -372], "mean_distance_from_As_to_its_3_nearest_C_Å": [1.941, 1.951, 1.961, 1.973, 1.985], "mean_distance_from_P_to_its_3_nearest_C_Å": [1.743, 1.752, 1.761, 1.771, 1.781]}, "(+2/0)_between_different_centres_above_the_valence_band_eV": [2.872, 2.864, 2.826, 2.705, 2.535]}, "uniaxial_stress_along_[1 0 0]_unless_another_is_named": {"strain_%": [-1.0, 0.0, 1.0], "stress_GPa": [-5.12, 0.0, 4.87], "volume_change_per_unit_strain": 0.71, "band_gap_eV": [3.04, 3.146, 3.068], "rise_of_the_valence_top_beyond_its_mean_slope_meV": [55, 0, 50], "charge_+2": {"direction": ["[1 0 0]", null, "[1 1 0]"], "change_in_formation_energy_meV": [128, 0, 77], "the_same_at_the_conduction_band_meV": [-83, 0, -78], "mean_distance_from_As_to_its_4_nearest_C_Å": [1.913, 1.918, 1.923], "mean_distance_from_P_to_its_4_nearest_C_Å": [1.808, 1.813, 1.817]}, "charge_0": {"direction": ["[1 1 0]", null, "[1 0 0]"], "change_in_formation_energy_meV": [-8, 0, -108], "mean_distance_from_As_to_its_3_nearest_C_Å": [1.955, 1.961, 1.965], "mean_distance_from_P_to_its_3_nearest_C_Å": [1.755, 1.761, 1.764]}, "(+2/0)_between_different_centres_above_the_valence_band_eV": [2.758, 2.826, 2.734]}}, "run_times": ["HSE06 relaxation and search for lower states of the perfect supercell, in the DFT code (160 atoms): 23 s on one H100.", "HSE06 relaxation and search for lower states, in the DFT code, 2 runs (160 atoms): 22 to 31 s each on one H100.", "HSE06 relaxations and searches for lower states under strain of the perfect supercell, in the DFT code, 4 runs (160 atoms): 32 to 58 s each on one H200.", "HSE06 relaxations and searches for lower states under strain, in the DFT code, 2 runs (160 atoms): 135 s each on one H100.", "DD-r²SCAN relaxation and search for lower states of the perfect supercell, in the DFT code (160 atoms): 25 s on one H200.", "DD-r²SCAN relaxation and search for lower states, in the DFT code, 2 runs (160 atoms): 27 to 28 s each on one H100.", "r²SCAN relaxation and search for lower states of the perfect supercell, in the DFT code (160 atoms): 68 s on 8 vCPUs (AMD EPYC).", "r²SCAN relaxation and search for lower states, in the DFT code, 2 runs (160 atoms): 209 to 302 s each on 8 vCPUs (Intel Xeon)."]}